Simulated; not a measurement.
{"property": "nucleation of a metal on a surface: a small cluster, flat against heaped", "metal": "Al", "atoms": 3, "substrate": "bare cubic TaN(100), distorted", "series": ["Al clusters on bare cubic TaN(100), distorted, by the number of atoms", "Clusters of 3 atoms on bare cubic TaN(100), distorted, by the metal", "Clusters of 3 Al atoms, by the substrate"], "slab": "The slab was cut from the bulk crystal, with 3 atomic layers. The lowest is held at the bulk's places. Its cell has 96 atoms. Real cubic TaN has vacancies. This perfect, thin slab distorts, which in r²SCAN+rVV10 lifts one top N in four and lowers the energy by about 0.17 eV for each top Ta. That pattern is this cell's, not a measured one, and another functional or an adsorbate can change it. ", "method": "Plane-wave PAW DFT, with a dipole correction, a 3×3 k-mesh and 0.15 eV of Gaussian smearing, from which the energies are extrapolated to none. PBEsol (cutoff 510 eV) chose the structures. r²SCAN+rVV10 (510 eV) and RPBE (510 eV) relaxed those again wherever they give a value, with no wider search. All are on r²SCAN+rVV10's lattice. In the DFT code each final energy had a search for lower electronic states with collinear spins, which doesn't try every magnetic order. There is no spin–orbit, zero-point or thermal term, and no vibrations were calculated. The free atom is in each method's lowest state, which needn't be the real atom's.", "search": "The learned potentials PET-MAD-S v1.6.0 and PET-OMat-S v1.0.0 (with D3) and a third one relaxed 390 random, grown and altered starts, and any that split or came within 4.3 Å of its periodic image was dropped. PBEsol at 450 eV on a 2×2 k-mesh shifted off Γ began to relax 10 of their low structures, and went on with 2, of which 2 had the full settings. A potential also chose some of the relaxations' steps, but every structure here ends on DFT's own forces (at most 0.06 eV/Å, or 0.08 in the other relaxed methods).", "definitions": "A cluster is heaped if an atom sits on top of others, or stands over 1.2 Å above one and clearly further from the slab, so an upright one counts. Any other is called flat, and can be tilted, puckered or even three-dimensional. Either may be a saddle. One under which a bond of the slab has parted counts apart, as reacted. Reactions, alloying and defects weren't searched for. But for their difference, the energies are of the lower of flat and heaped, and a positive binding is a gain.", "known_errors": "This method missed our own marks against measurements. In r²SCAN+rVV10, dimers' binding on metals had a median error of 47% (0.09 eV; always guessing the measured median gives 34%), too strong in 6 of 14, with the right sign in 10 of 11 changes over 0.1 eV. Lone atoms' binding, nearly all on metals, had a median error of 26% (0.53 eV; always guessing the measured median gives 15%), too strong in 21 of 26, with the right sign in 48 of 62 changes over 0.1 eV. Whether the flat cluster of six is the lower gave the observed wetting in 50 of 59 pairs, and wrongly said 'wets' in 9 and 'does not wet' in 0, while guessing that metals alone are wetted gets 50. No nitride, silica or passivated face was among these. A search of twice the effort from another seed, on 25 random pairs of this sort, ended over 0.1 eV lower for 8 of 129 structures and as much higher for 1 (by at most 1.2 eV, or 11% of that one's binding against free atoms). It found 6 forms that the first hadn't, and missed 3. With a denser mesh (and a metal one layer thicker) or a wider sheet, the binding per atom of 12 clusters of four against free atoms moved by at most 0.09 eV (2%). Heaped less flat moved by at most 0.11 eV (10% of its mean size), but for one case whose new search missed the lowest heap, by 2.0 eV.", "doubts": ["Some of these results are doubtful; see the notes after them."], "energies_eV": {"binding per atom, against lone adatoms": {"PBEsol": 0.25, "r²SCAN+rVV10": 0.15, "RPBE": 0.17}, "binding of the last atom, against a lone adatom": {"PBEsol": 0.28, "r²SCAN+rVV10": 0.21, "RPBE": 0.28}, "energy per atom over the bulk metal": {"PBEsol": 0.2, "r²SCAN+rVV10": 0.21, "RPBE": 0.36}, "binding per atom, against free atoms": {"PBEsol": 3.61, "r²SCAN+rVV10": 3.53, "RPBE": 2.8}}, "agreement_on_the_sign": {"binding per atom, against lone adatoms": "all 3 methods agree"}, "forms_not_found": {"heaped": "Of the heaped structures that PBEsol followed, 1 became flat."}, "structures_in_PBEsol": {"surface_cell_ang": [[12.41, 0.0], [0.0, 12.41]], "flat": {"shape": "a line", "raised_atoms": 0, "distances_between_neighbours_ang": [2.98, 2.98], "each_atom's_nearest_in_the_slab_ang": ["N 1.98", "N 1.98", "N 1.94"], "heights_over_the_clean_slab's_highest_atom_but_H_ang": [1.59, 1.58, 1.55], "largest_move_of_a_slab_atom_but_H_ang": 0.18, "bader_charge_e": 1.51, "atoms'_Hirshfeld_moments_muB": [0.0, 0.0, 0.0], "moment_of_the_cell_muB": 0.0, "work_function_eV": 3.86, "binding_within_the_cluster_lifted_off_and_frozen_eV": 3.3, "binding_of_that_frozen_cluster_to_the_slab_eV": 7.53, "distance_to_its_periodic_image_ang": 6.4, "atoms_from_its_middle_ang": ["Al -0.04 2.98 0.01", "Al -0.04 -2.98 0.01", "Al 0.07 0.00 -0.02"], "nearest_slab_atoms_ang": ["N 0.06 0.00 -1.97", "N -0.03 -3.05 -1.96", "N -0.02 3.05 -1.96", "Ta 1.74 -1.64 -1.91", "Ta 1.74 1.64 -1.91", "Ta -1.70 1.46 -1.91", "Ta -1.70 -1.46 -1.91", "Ta 1.68 -4.57 -1.91", "Ta 1.68 4.57 -1.91", "Ta -1.62 -4.75 -1.91", "Ta -1.62 4.75 -1.91"]}}, "lone_adatom": {"binding_against_the_free_atom_eV": {"PBEsol": 3.36, "r²SCAN+rVV10": 3.38, "RPBE": 2.62}, "in_PBEsol": {"each_atom's_nearest_in_the_slab_ang": ["N 1.96"], "heights_over_the_clean_slab's_highest_atom_but_H_ang": [1.54], "largest_move_of_a_slab_atom_but_H_ang": 0.42, "bader_charge_e": 0.46, "atoms'_Hirshfeld_moments_muB": [0.0], "moment_of_the_cell_muB": 0.0, "work_function_eV": 3.67}}, "free_atom's_unpaired_electrons": {"PBEsol": 1.0, "r²SCAN+rVV10": 1.0, "RPBE": 1.0}, "bulk_metal_cohesive_energy_eV": {"PBEsol": 3.81, "r²SCAN+rVV10": 3.74, "RPBE": 3.16}, "clean_slab_in_PBEsol": {"work_function_eV": 3.39}, "other_runs": "Those of the lone adatom, the clean slab and the other references are in this pair's record of two atoms, and each smaller cluster's in its own.", "notes_on_the_results": {"doubts": ["The program questioned the state or energy of the flat cluster of 2 in r²SCAN+rVV10 (unconfirmed_state).", "The clean slab is magnetic in r²SCAN+rVV10, which may be an artefact, and the energies there include whatever of that magnetism the metal quenches."]}, "run_times": ["relaxations with a learned potential, and not DFT, 3 runs (99 atoms): 1 to 27 s each on one shared H100.", "search for a cluster's structures on the learned potential PET-MAD-S v1.6.0 (99 atoms): 269 s on 8 vCPUs (Intel Xeon).", "search for a cluster's structures on the learned potential PET-OMat-S v1.0.0 (99 atoms): 196 s on 8 vCPUs (Intel Xeon).", "PBEsol points of a first look at a cluster, in the DFT code, 5 runs (99 atoms): 138 to 215 s each on 8 vCPUs (Intel Xeon).", "PBEsol points of a first look at a cluster (first steps chosen on PET-MAD-S v1.6.0, corrected to them), in the DFT code, 2 runs (99 atoms): 166 to 370 s each on 8 vCPUs (AMD EPYC, Intel Xeon).", "PBEsol points of a first look at a cluster (first steps chosen on PET-OMat-S v1.0.0, corrected to them), in the DFT code, 3 runs (99 atoms): 174 to 234 s each on 8 vCPUs (Intel Xeon).", "PBEsol points that relax a cluster (first steps chosen on PET-OMat-S v1.0.0, corrected to them), in the DFT code, 2 runs (99 atoms): 137 to 360 s each on 8 vCPUs (AMD EPYC, Intel Xeon).", "PBEsol points that relax a cluster, with the search for lower states (first steps chosen on PET-OMat-S v1.0.0, corrected to them), in the DFT code, 2 runs (99 atoms): 473 to 757 s each on 32 vCPUs (AMD EPYC, Intel Xeon).", "r²SCAN+rVV10 points that relax a cluster, with the search for lower states (first steps chosen on PET-OMat-S v1.0.0, corrected to them), in the DFT code (99 atoms): 2,800 s on 32 vCPUs (AMD EPYC).", "RPBE points that relax a cluster, with the search for lower states (first steps chosen on PET-OMat-S v1.0.0, corrected to them), in the DFT code (99 atoms): 5,599 s on 32 vCPUs (Intel Xeon).", "PBEsol single points of a cluster lifted off its slab, with the search for lower states, in the DFT code (3 atoms): 28 s on 8 vCPUs (AMD EPYC)."]}